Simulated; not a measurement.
{"title": "Diffusion of Ga through Ni₃Si, as an interstitial", "series": ["Ga in silicides, between the sites", "Guests in Ni₃Si, between the sites"], "method": "Plane-wave PAW DFT in our DFT code, in a neutral periodic cell of the ideal crystal, of fixed size, at 0 K, with no zero-point energy or spin–orbit coupling. The learned potential PET-MAD-S 1.6 proposed starting structures, and gives none of the values. r²SCAN relaxed them with quicker settings: a 2×2×2 k-mesh, a smearing of 0.2 eV, coarser grids, larger cores for a host's late metals, and plane waves that fade out around 390 eV. r²SCAN's energies are single points at those structures, on a 7×7×7 mesh (interpolated from a coarser one) with that cutoff at 510 eV and a search for lower electronic and magnetic states, and are extrapolated from a smearing of 0.1 eV to none. PBEsol, RPBE and optB86b-vdW gave single points on the coarse mesh, with spin only where r²SCAN has moments and with those structures stretched to each one's own lattice, and take r²SCAN's correction for the mesh.", "search": "The potential found 8 forms and tried 79 paths between them. r²SCAN then made 32 relaxations, screened the saddles that could matter by single points, and made 30 climbing-image elastic bands, from bent starts. No saddle's vibrations were calculated. The search lets the guest push out a host atom that stays near, but adds no other defect to the ideal crystal. This is diffusion through the perfect lattice, while in a real film grain boundaries are often much faster.", "definitions": "The migration barrier is the highest saddle of the lowest path found on which the guest can travel without end, over the defect's lowest form. The highest saddle over the guest's own element is the solution energy plus the barrier. The guest comes from orthorhombic (α) Ga. A relaxation volume is by how much the defect would swell a free crystal, and directions are on the conventional cell's three axes.", "known_errors": "Interstitials' barriers in compounds haven't been checked against measurements. In tests, a final mesh 1.6 times as dense moved 9 barriers by 0.01 eV on average (0.4% of their size, and 0.03 eV at most), and 21 vacancies' formation energies by 0.03 eV on average (1.4% of their size, and 0.13 eV at most). Cells of twice the size moved 14 barriers by 0.09 eV on average (3.0% of their size, and 0.39 eV at most), and 12 vacancies' formation energies by 0.07 eV on average (2.3% of their size, and 0.29 eV at most). VASP in our DFT code's place moved 7 barriers by 0.01 eV on average (0.3% of their size, and 0.02 eV at most), and 4 vacancies' formation energies by 0.01 eV on average (0.3% of their size, and 0.02 eV at most). The search can miss a lower path or form. Of 53 routes that a test searched again, twice as hard and with other potentials, 4 ended with a saddle or a resting form over 0.1 eV lower, and 2 with one that much higher, by up to 23% of the barrier. ", "host": {"name": "Ni₃Si", "structure": "Cu₃Au type", "space_group": "Pm-3m (221)", "r²SCAN lattice constants, Å": [3.464, 3.464, 3.464], "r²SCAN bulk modulus, GPa": 240, "supercell": "108 sites, at least 10.39 Å from their images", "formation energy, eV per atom": {"r²SCAN": -0.43, "PBEsol": -0.53, "RPBE": -0.43, "optB86b-vdW": -0.45}, "r²SCAN mean Bader charges, e": {"Ni": -0.16, "Si": 0.47}, "r²SCAN chemical potentials, in eV from the pure elements'": {"Ni-rich": {"Ni": 0.0, "Si": -1.74}, "Si-rich": {"Ni": -0.58, "Si": 0.0}}}, "values": {"migration barrier, eV": {"r²SCAN": 0.97, "PBEsol": 0.92, "RPBE": 0.88, "optB86b-vdW": 0.89}, "solution energy, eV": {"r²SCAN": 3.54, "PBEsol": 3.47, "RPBE": 3.02, "optB86b-vdW": 3.16}, "highest saddle over the guest's own element, eV": {"r²SCAN": 4.51, "PBEsol": 4.39, "RPBE": 3.89, "optB86b-vdW": 4.04}, "directions": "That barrier is for travel within the (0 1 0) plane or any equivalent.", "migration barrier in all three dimensions, eV": {"r²SCAN": 1.38, "PBEsol": 1.38, "RPBE": 1.32, "optB86b-vdW": 1.35}, "agreement": "r²SCAN, PBEsol, RPBE and optB86b-vdW put the migration barrier from 0.88 to 0.97 eV, a spread of 9% of r²SCAN's value."}, "rates": {"about": "Each is log₁₀ of a rate in s⁻¹, as ν exp(−E/kT) with that functional's energy. ν is 2.9 THz, the frequency in a sine-shaped well of the limiting hop's r²SCAN height, length and mass. That leaves out the entropy and the number of equivalent hops, which can add two or more decades, and an error of 0.1 eV is 0.75 decades at 400 °C.", "one interstitial's passages over the highest saddle": {"100 °C": {"r²SCAN": -0.7, "PBEsol": -0.0, "RPBE": 0.6, "optB86b-vdW": 0.5}, "400 °C": {"r²SCAN": 5.2, "PBEsol": 5.5, "RPBE": 5.9, "optB86b-vdW": 5.8}, "800 °C": {"r²SCAN": 7.9, "PBEsol": 8.1, "RPBE": 8.3, "optB86b-vdW": 8.3}}}, "the lowest form, in r²SCAN": {"form": "The guest is on a site of Si, 0.16 Å from its centre. Empty or shared site: Ni (4.4 Å from the guest). An atom of Si (2.5 Å from the guest) stands on a site of Ni. An atom of Ni (4.1 Å from the guest) lies off the sites, 2.05 Å from an atom of Ni. An atom of Ni (4.9 Å from the guest) lies off the sites, 2.05 Å from an atom of Ni.", "guest's nearest atoms' distances, Å": {"Ni": [2.37, 2.41, 2.42, 2.42, 2.43, 2.46, 2.5, 2.51, 2.54, 2.55, 2.56], "Si": [2.5]}, "guest's Bader charge, e": 0.47, "guest's Bader volume, Å³": 10.4, "guest's moment, μB": 0.0, "relaxation volume, Å³": 22.3, "atoms around the guest (x y z from it, Å)": "Ni 0.01 1.68 1.68; Ni 1.77 1.64 -0.11; Ni 1.77 -0.12 1.65; Ni -1.76 1.66 -0.09; Ni -1.76 -0.10 1.66; Ni 1.57 -1.89 -0.08; Si -0.15 -1.86 -1.66; Ni 0.00 1.68 -1.85; Ni -1.72 -0.11 -1.83; Ni -1.72 -1.87 -0.07; Ni 1.68 -0.18 -1.91; Ni -0.04 -1.87 1.75; Si 0.01 -0.07 3.33; Si 0.01 3.33 -0.09; Si -3.44 -0.11 -0.09; Si 3.45 -0.08 -0.07"}, "the highest saddle, in r²SCAN": {"on a hop in which": "the guest moves 1.1 Å", "guest's nearest atoms' distances, Å": {"Ni": [2.12, 2.12, 2.3, 2.3, 2.42, 2.42], "Si": [2.31, 2.31]}, "guest's Bader charge, e": 0.13, "guest's Bader volume, Å³": 10.7, "guest's moment, μB": 0.0, "relaxation volume, Å³": 23.8, "atoms around the guest (x y z from it, Å)": "Ni 0.58 2.04 0.00; Ni -2.04 -0.58 0.00; Ni 2.24 -0.49 0.00; Ni 0.48 -2.24 0.00; Si 0.58 -0.58 -2.16; Si 0.58 -0.58 2.16; Ni -1.22 1.22 -1.70; Ni -1.22 1.22 1.70; Ni 2.18 1.26 -1.73; Ni 2.18 1.26 1.73; Ni -1.26 -2.18 -1.73; Ni -1.26 -2.18 1.73; Ni -1.43 3.09 0.00; Ni -3.09 1.43 0.00"}, "path": {"about": "Energies here are r²SCAN's with the quicker settings, over form A, which is the lowest with the final ones. These hops can be repeated without end, and each round advances the guest by 2.45 Å along [1 0 -1] on average.", "forms": {"A": {"energy, eV": 0.0, "form": "The guest is on a site of Si, 0.16 Å from its centre. Empty or shared site: Ni (4.4 Å from the guest). An atom of Si (2.5 Å from the guest) stands on a site of Ni. An atom of Ni (4.1 Å from the guest) lies off the sites, 2.05 Å from an atom of Ni. An atom of Ni (4.9 Å from the guest) lies off the sites, 2.05 Å from an atom of Ni."}, "B": {"energy, eV": 0.35, "form": "The guest is on a site of Ni, 0.03 Å from its centre. Empty or shared site: Ni (3.4 Å from the guest). An atom of Ni (2.3 Å from the guest) lies off the sites, 2.05 Å from an atom of Ni. An atom of Ni (4.4 Å from the guest) lies off the sites, 2.05 Å from an atom of Ni."}, "C": {"energy, eV": 0.23, "form": "The guest is on a site of Ni, 0.22 Å from its centre. Empty or shared site: Ni (2.7 Å from the guest). An atom of Ni (2.2 Å from the guest) lies off the sites, 2.04 Å from an atom of Ni. An atom of Ni (3.4 Å from the guest) lies off the sites, 2.04 Å from an atom of Ni."}, "D": {"energy, eV": 0.19, "form": "The guest is on a site of Ni, 0.08 Å from its centre. Empty or shared site: Ni (3.5 Å from the guest). An atom of Ni (3.6 Å from the guest) lies off the sites, 2.04 Å from an atom of Ni. An atom of Ni (3.6 Å from the guest) lies off the sites, 2.04 Å from an atom of Ni."}, "E": {"energy, eV": 0.83, "form": "The guest lies off the sites, 0.95 Å from the nearest. Empty or shared site: Ni (1.0 Å from the guest). An atom of Ni lies off the sites, 2.07 Å from the guest."}}, "hops": [{"from": "B", "to": "C", "in which": "an atom of Ni moves 0.9 Å", "top, eV": 0.4}, {"from": "C", "to": "D", "in which": "an atom of Ni moves 0.92 Å", "top, eV": 0.32}, {"from": "D", "to": "C", "in which": "an atom of Ni moves 0.92 Å", "top, eV": 0.32}, {"from": "C", "to": "E", "in which": "an atom of Ni moves 1.0 Å", "top, eV": 0.86}, {"from": "E", "to": "E", "in which": "the guest moves 1.1 Å", "top, eV": 0.98}, {"from": "E", "to": "C", "in which": "an atom of Ni moves 1.0 Å", "top, eV": 0.86}, {"from": "C", "to": "B", "in which": "an atom of Ni moves 0.9 Å", "top, eV": 0.4}]}, "run_times": ["r²SCAN relaxation of the perfect supercell, in our DFT code (108 atoms): 38 s on 16 vCPUs (AMD EPYC).", "r²SCAN single points at the full cutoff, on the fine mesh with a search for lower electronic states, and on the coarse mesh, in our DFT code, 7 runs (108 to 109 atoms): 41 to 80 s each on one H100.", "single points in PBEsol, RPBE, optB86b-vdW, in our DFT code, 2 runs (108 to 109 atoms): 28 to 34 s each on one H100.", "relaxations of a reference crystal or molecule in each functional, in our DFT code, 8 runs (1 to 8 atoms): 6 to 79 s each on 8 vCPUs (AMD EPYC).", "a search for forms and paths with the learned potential PET-MAD-S 1.6, which only proposes structures (109 atoms): 1,581 s on 8 vCPUs (Intel Xeon).", "a stretch of the search for the lowest path, which is many r²SCAN relaxations and elastic bands, in our DFT code (109 atoms): 610 s on one H100."]}